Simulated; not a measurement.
{"property": "segregation of a dopant, solute or vacancy to a planar fault", "host": "Ge", "host_structure": "diamond-cubic", "fault": "coherent twin boundary on (1 1 1)", "guest": "Zr on a site of Ge, neutral", "series": ["Guests on sites of Ge at the coherent twin boundary on (1 1 1) in diamond-cubic Ge"], "definition": "A segregation energy is that of the cell with the guest at a site, less that with it at the reference, 7.8 Å from the fault's middle. A negative one means that the fault binds the guest. The record is for this charge alone, which needn't be the stable one.", "method": "r²SCAN in VASP 6.6.1, with plane waves and PAW, in a fixed periodic cell of 240 sites, in which the faults lie 16 Å apart and the guest 13.9 Å from its images. The learned potential PET-MAD, which knows no charge, relaxed 20 starts, with the guest or its neighbours pushed off each site. r²SCAN relaxed every atom, from each ideal site and from a form off it, and from six pushes of the guest or a neighbour, shaken and without symmetry. It took the PAW files Ge and Zr_sv, and our own optimiser moved the atoms. Any Bader charges are critic2's, on VASP's grid, and any moments are within the PAW spheres. The plane waves had a cutoff of 350 eV, with Gaussian smearing of 0.01 eV, and energies are taken to zero width. The k-mesh was 2×2×1, shifted off Γ. Each final structure was run with and without spin, unless it had closed shells and a gap of over 0.4 eV, and the lower state kept. HSE06 and PBEsol repeated the main sites as single points on r²SCAN's structures, at 350 and 350 eV. The structures were scaled by 1.004 for PBEsol, which brings the pure host to that functional's own volume. HSE06 began from r²SCAN's spin, at the one k-point (¼, ¼, ¼) and with a coarser grid for the orbitals, and its energies add r²SCAN's change from those to its own mesh and grid. There is no spin–orbit coupling, and no vibration or temperature. Neighbours are listed out to 3.00 Å, or to 1.22 times the nearest one's distance if that is more. The clean fault's and the perfect crystal's values are from smaller cells, with their own meshes and cutoffs.", "known_errors": "No segregation energy has been checked against a measurement. Wider or longer cells moved ten guests' energies by 0.003 eV (3%) on average, and at most by 0.019. A search with about three times the starts, and harder shakes, changed one of 32 cases drawn at random by over 0.01 eV: an interstitial H, by 0.08. None of those guests had a lone pair. Any checks and tests that are quoted were made in another program, our DFT code, on like cells. On 33 cases in semiconductors, the two programs' segregation energies differed on average by 0.005 eV (2%) in r²SCAN and 0.004 (2%) in HSE06, and at most by 0.04 of 1.5 eV.", "doubts": ["Some of these results are doubtful; see the notes after them."], "segregation_energy_on_the_site_nearest_the_fault's_middle_eV": {"r2SCAN": -0.094, "HSE06": -0.095, "PBEsol": 0.146}, "agreement": "The methods disagree on the sign. They span 0.241, or 216% of their mean size.", "lowest_site_near_the_fault": {"height_ang": -2.06, "segregation_energy_eV": {"r2SCAN": -0.461, "HSE06": -0.462, "PBEsol": -0.492}}, "sites": [{"height_ang": -1.24, "segregation_energy_eV": {"r2SCAN": -0.094, "HSE06": -0.095, "PBEsol": 0.146}, "r2SCAN": {"without_the_guest": {"stacking": "hexagonal", "neighbours_ang": "3 Ge at 2.460, 1 Ge at 2.479"}, "neighbours_ang": "1 Ge at 2.609, 3 Ge at 2.629", "move_off_the_site_ang": 0.04, "bader_charge_e": 1.5, "gap_on_a_mesh_that_misses_the_band_edges_eV": 0.87}}, {"height_ang": -2.06, "segregation_energy_eV": {"r2SCAN": -0.461, "HSE06": -0.462, "PBEsol": -0.492}, "r2SCAN": {"without_the_guest": {"stacking": "cubic", "neighbours_ang": "4 Ge at 2.459"}, "neighbours_ang": "3 Ge at 2.586, 1 Ge at 2.967, 1 Ge at 2.981", "move_off_the_site_ang": 1.06, "bader_charge_e": 1.4, "gap_on_a_mesh_that_misses_the_band_edges_eV": 0.84}}, {"height_ang": -4.52, "segregation_energy_eV": {"r2SCAN": -0.023}, "r2SCAN": {"without_the_guest": {"stacking": "cubic", "neighbours_ang": "4 Ge at 2.458"}, "neighbours_ang": "1 Ge at 2.568, 2 Ge at 2.575, 1 Ge at 2.901", "move_off_the_site_ang": 0.95, "bader_charge_e": 1.4, "gap_on_a_mesh_that_misses_the_band_edges_eV": 0.89}}, {"height_ang": -5.33, "segregation_energy_eV": {"r2SCAN": -0.012}, "r2SCAN": {"without_the_guest": {"stacking": "cubic", "neighbours_ang": "4 Ge at 2.459"}, "neighbours_ang": "3 Ge at 2.569, 1 Ge at 2.907", "move_off_the_site_ang": 0.95, "bader_charge_e": 1.4, "gap_on_a_mesh_that_misses_the_band_edges_eV": 0.87}}, {"height_ang": -7.79, "role": "the reference", "stands_at_eV": 0.0, "r2SCAN": {"without_the_guest": {"stacking": "cubic", "neighbours_ang": "4 Ge at 2.459"}, "neighbours_ang": "3 Ge at 2.574, 1 Ge at 2.897", "move_off_the_site_ang": 0.94, "bader_charge_e": 1.4, "gap_on_a_mesh_that_misses_the_band_edges_eV": 0.89}}], "change_in_the_fault's_energy_for_each_percent_of_those_sites_mJ_per_m2": {"about": "It's an estimate for dilute guests spread at random, with no segregation. One part sums the energies on the 6 atomic planes of Ge nearest the fault, and is uncertain by about 0.8, from the reference alone. The other is from the clean fault's energies in our DFT code under biaxial strains of ±2%, as each per cent changes the lattice by +0.083%, taken as alike along all axes.", "r2SCAN": -12.8, "its_parts": {"from_the_sites": -13.3, "from_the_lattice": 0.4}}, "relaxation_volume_at_the_reference_from_the_cell's_pressure_r2SCAN_ang3": 5.7, "clean_fault_r2SCAN": {"energy_mJ_per_m2": 33.8, "expansion_along_the_normal_ang": 0.009, "volume_for_each_site_ang3": 22.92}, "perfect_crystal_r2SCAN": {"space_group": "Fd-3m (227)", "unstrained_cell_to_which_the_indices_refer": {"a_ang": 5.68, "b_ang": 5.68, "c_ang": 5.68, "alpha": 90.0, "beta": 90.0, "gamma": 90.0}, "bulk_modulus_at_fixed_shape_and_sites_GPa": 73, "unstrained_gap_on_its_own_denser_mesh_eV": 0.37}, "structures_r2SCAN": {"about": "The atoms are those nearest the guest, in Å from it, with z along the fault's normal.", "cell_ang": [[12.049, -6.957, 0.0], [0.0, 13.913, 0.0], [0.0, 0.0, 32.812]], "at_a_height_of_-1.24_ang": ["Zr 0.000 0.000 0.000", "Ge -0.004 -0.002 2.609", "Ge 2.132 1.231 -0.923", "Ge -0.003 -2.462 -0.920", "Ge -2.134 1.228 -0.920", "Ge 2.029 1.172 3.313", "Ge 4.059 0.007 -0.041", "Ge 2.035 3.512 -0.041", "Ge 2.022 -3.523 -0.042", "Ge -2.038 1.173 3.313", "Ge -2.040 3.512 -0.042", "Ge -0.003 -2.352 3.313", "Ge -2.027 -3.522 -0.041", "Ge -4.064 0.006 -0.041", "Ge 2.038 1.177 -3.364", "Ge -0.002 -2.356 -3.362", "Ge -2.042 1.177 -3.362"], "at_the_reference": ["Zr 0.000 0.000 0.000", "Ge 0.977 0.563 2.313", "Ge 0.937 -2.014 -1.303", "Ge -1.276 1.818 -1.303", "Ge 2.364 1.365 -0.971", "Ge -1.157 -0.668 2.949", "Ge -1.192 -3.023 -0.358", "Ge -3.214 0.479 -0.358", "Ge -3.204 0.461 2.121", "Ge -1.202 -3.006 2.121", "Ge -3.244 -1.873 -1.146", "Ge -1.283 4.034 -0.323", "Ge 2.853 -3.129 -0.323", "Ge 2.880 -0.740 3.051", "Ge 0.800 2.863 3.051", "Ge 0.763 -1.944 -3.717", "Ge -1.303 1.632 -3.717"]}, "notes_on_the_results": {"doubts": ["The lowest form found isn't the same at every site, so a lower one may have been missed at some.", "Every method takes the structures that r²SCAN prefers. At one or more sites, PBEsol probably prefers another form, so from its own lowest structures its energies would differ."]}, "run_times": ["r²SCAN relaxation of the perfect crystal, in VASP (2 atoms): 169 s on 16 vCPUs (AMD EPYC).", "r²SCAN relaxation of a fault, with single points of it and of the perfect crystal, in VASP (20 atoms): 282 s on 32 vCPUs (AMD EPYC).", "a search of a guest's sites and forms on the learned potential PET-MAD (240 atoms): 75 s on 16 vCPUs (Intel Xeon).", "r²SCAN runs of the wide cell without a guest, in VASP, 2 runs (240 atoms): 1,104 to 3,998 s each on 32 vCPUs (AMD EPYC).", "r²SCAN relaxation and single point of a guest at one site, in VASP, 40 runs (240 atoms): 1,875 to 7,516 s each on 32 vCPUs (AMD EPYC, Intel Xeon).", "HSE06 single points on r²SCAN's structures, in VASP, 3 runs (240 atoms): 3,686 to 6,017 s each on 32 vCPUs (AMD EPYC).", "PBEsol search for the perfect crystal's volume, in VASP (2 atoms): 15 s on 16 vCPUs (AMD EPYC).", "PBEsol single points on r²SCAN's structures, in VASP, 3 runs (240 atoms): 427 to 508 s each on 32 vCPUs (AMD EPYC, Intel Xeon)."]}